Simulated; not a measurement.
{"film": "amorphous Sn–Zn oxide (Sn:Zn = 1:2)", "defect": "an oxygen vacancy", "series": "Oxygen vacancies in amorphous Sn–Zn oxide (Sn:Zn = 1:2), from site to site", "method": "Plane-wave PAW DFT in our DFT code, at the one k-point (¼, ¼, ¼) and at the film's own fixed lattice. r²SCAN found the structures, with the middle of a smooth cutoff at 330 eV in the searches and then at 540 eV. HSE06, DD-PBE0 and HISS are single points at those structures, at 510 eV. DD-PBE0 has 1/ε∞ = 0.269 of exact exchange, by the film's calculated ε∞, and HISS is a double range-separated hybrid. An even number of electrons was relaxed without spin, and then tested for a lower magnetic state in r²SCAN, but in the hybrids only at saddles with a narrow gap. \"HSE06, relaxed\" is no single point, but has each structure converged again in HSE06. At each charge DFT relaxed starting structures about the site, and for a full shell that stayed there a learned potential proposed more. The lowest form at the site was taken, which needn't be the lowest in the cell. Where hops were searched, it then settled, step by step, into any lower minimum that it reaches with its electrons kept, either over less than 0.2 eV or, if that minimum is no hop away, by a way no higher than its lowest hop. Values are for the settled form unless they say otherwise. A vacancy lies at that O site of the perfect film which is left over when all O are matched to those by the least movement, so it can move while trapped electrons stay on some of the same metals. An ionised one often settles at another site, and its main level then includes that move. Annealing, which wasn't done, would let an ionised one find lower sites and the glass close up further about it, and so raise its levels. Where no other start held two electrons, some moved metals or an O by 1 to 3 Å to make room for them, and how fast such a form arises is unknown. A hop moves an O or H by over 1.5 Å to another site, or changes what an H is bonded to. It keeps any trapped electrons at every minimum and saddle on its way, and in r²SCAN has a barrier back of at least 0.15 eV. Its barrier is r²SCAN's highest saddle over the start, with no zero-point energy or correction for images. Where it has several, those within 0.1 eV of that one were tested too, and some lower ones, as where its prefactor is large. Its rate adds the waiting time over any of them that lengthens the wait by a quarter or more in some method. An untested one may still be the slowest. A rate is along that one way, and counts no time in any minimum but the start. A hop's end may fall further. A single hop may be undone, so these aren't the activation energies of diffusion. Climbing-image nudged elastic bands (NEBs) ran towards the likeliest neighbouring minima. A saddle was sought at each hump, and any that converged was relaxed down both sides, until saddles, or NEBs with no hump, joined the two ends, or a few rounds had run. The lowest hops found are given, with each sort of end in turn. Rates are from harmonic transition-state theory with quantum modes and no thermal expansion, times Skodje and Truhlar's tunnelling factor for a parabolic barrier. A prefactor is one saddle's rate divided by exp(−barrier/kT), so it includes the zero-point energy, which the barrier leaves out. Every method's rate has r²SCAN's prefactor, in which any other mode within 15 cm⁻¹ of zero counts as 15. The modes are the whole cell's, at the lower cutoff. Structures and charges are r²SCAN's. A metal counts as bonded to O and to H within 2.6 and 2.35 Å for Sn and 2.5 and 2.25 Å for Zn. A bond to O is broken or made if it passes that by 0.15 Å on both sides. Coordinates are in Å from the O, the vacant site, the H or the middle of two H.", "film's_making": "The film is modelled by 6 cubic and periodic cells of 154 atoms, with no surface and no hydrogen of their own. They're fully oxidised (Sn at +4, Zn at +2), so no cation dopes them, and they have no carriers. A learned potential cooled each from a melt, at 30 K/ps from 1,900 to 700 K, at no pressure. Its cations began mixed at random, and cells so small can't show whether they would separate. 1 more of this film's cells was dropped for beginning to crystallise. r²SCAN relaxed the cells to zero pressure, though a cube keeps a shear stress, mostly of 1 to 2 GPa, and aged them: it put a vacancy (neutral, and +2) or a proton at each O, or a hydride beside each metal atom, relaxed, undid that and relaxed again, and kept forms that were over 0.04 eV lower with no O–O or metal–metal bond. A wider search can still find lower ones. A sputtered or ALD film isn't made so, and its structure may differ.", "known_errors": "A random sample of defects was repeated, across some tens of amorphous oxides of In or Sn with various other cations. At the same structures, 55 r²SCAN barriers differed in VASP by 0.04 eV (root mean square; 5% of their mean). Against the RPA at the same structures, 227 barriers differed by 14% of their mean in r²SCAN, 8% in HSE06, 7% in DD-PBE0 and 18% in HISS (root mean squares). On average r²SCAN's were 7% lower, and HISS's 7% higher. The following tests are of the same methods in amorphous In–Ga–Zn oxides, and not in this film. At 34 sites r²SCAN's search was repeated with twice the effort and another seed. Of their 50 lowest barriers, 37 stayed within 0.05 eV. The rest moved by a median of 24%, and three several-fold, mostly as the defect began in another form. At the full cutoff and with opposite finite differences, 12 hops' r²SCAN prefactors moved by 0.08 of a decade (root mean square; 20%), but the harmonic approximation itself wasn't tested. Converged again in cells eight times as large, in r²SCAN at the lower cutoff, 61 barriers moved by 0.10 eV (root mean square; 12% of their mean), and most where the defect rearranges the film widely. Nine more had saddles whose filled level lay over r²SCAN's conduction edge or within 0.3 eV of it, and at least four of those ionised. Even with their electrons kept at the defect, the nine fell by 25% on average (17% in HSE06 at those structures), and two by over 75%. ", "lab_check": "Nothing that this method gives for defects in this film has been checked against measurements. Against six measured amorphous oxides with Sn or Mg, HSE06's gaps were on average 31% too narrow, and HISS's and DD-PBE0's 12 and 15% off (root mean squares). What follows is of the same method in oxides of In, Ga and Zn alone. We found no measured barrier or rate that is known to be this defect's, so these values are unchecked. Models of films' anneals and transistors' drift that were built on like calculations have missed their tests against measurements.", "cell": {"atoms": "Sn22 Zn44 O88", "side_Å": 12.39, "film's_density_g/cm³": 5.98}, "site": "cell 2, site 138 (SnZn3), an O that was chosen at random, apart from its cell's others, but its defect then led to a lower form of the cell, in which it needn't be a typical one", "charges": [{"charge": "+2", "start": {"vacant_O_site_in_the_perfect_film,_which_isn't_the_chosen_one": {"its_metals_(and_how_many_O_each_has)": "Sn at 2.01 Å (6 O), Sn at 2.04 Å (6 O)", "Bader_charge_e": -1.29, "electron's_potential_energy_over_the_mean_at_O_eV": 0.39}}, "search": "20 relaxations at neighbouring places, 42 NEBs and 48 saddles", "hops": [{"hop": "the vacancy moves", "saddles_on_the_way": 2, "at_the_highest": "a rearrangement on the way", "film's_change": {"furthest_move": "O by 1.76 Å", "move_over_0.5_Å": "3 O and 1 Zn", "bonds_broken": "1 Sn–O and 3 Zn–O", "bonds_made": "2 Sn–O and 2 Zn–O"}, "saddle": {"its_unstable_mode_moves_most": "O", "moving_O's_metals": "Zn at 2.02 Å (5 O), Sn at 2.04 Å (6 O), Zn at 2.07 Å (5 O), Zn at 2.42 Å (5 O)", "atoms_within_3.5_Å_of_the_moving_O_xyz": "O 0.00 0.00 0.00; Zn -0.76 1.00 1.58; Sn 1.95 -0.52 -0.27; Zn -0.82 -0.71 -1.76; Zn -0.71 2.08 -1.02; O 1.07 -0.55 -2.35; Sn -0.76 -2.30 1.08; O -1.91 -0.68 1.77; O 1.57 -1.98 1.19; O 0.20 2.75 0.63; O -1.39 -2.37 -0.90; O 2.80 0.71 1.01; O -1.78 0.93 -2.32; O 0.42 1.28 3.11", "imaginary_wavenumber_cm⁻¹": 127}, "end": {"metals_about_the_emptied_site": "SnZn3"}, "end_over_the_start_eV": {"r²SCAN": 0.45, "HSE06": 0.44, "DD-PBE0": 0.43, "HISS": 0.45, "HSE06, relaxed": 0.43}, "barrier_eV": {"r²SCAN": 0.62, "HSE06": 0.65, "DD-PBE0": 0.66, "HISS": 0.79, "HSE06, relaxed": 0.65}, "barrier's_range_across_methods": {"eV": 0.18, "percent_of_their_mean": 26}, "zero-point_change_eV": -0.01, "rates": {"100 °C": {"prefactor_THz": 0.59, "log10_of_the_rate_per_second": {"r²SCAN": 3.4, "HSE06": 3.0, "DD-PBE0": 2.9, "HISS": 1.1, "HSE06, relaxed": 3.0}, "range_in_decades": 2.4}, "250 °C": {"prefactor_THz": 0.54, "log10_of_the_rate_per_second": {"r²SCAN": 5.8, "HSE06": 5.5, "DD-PBE0": 5.4, "HISS": 4.1, "HSE06, relaxed": 5.5}, "range_in_decades": 1.7}, "400 °C": {"prefactor_THz": 0.52, "log10_of_the_rate_per_second": {"r²SCAN": 7.1, "HSE06": 6.9, "DD-PBE0": 6.8, "HISS": 5.8, "HSE06, relaxed": 6.9}, "range_in_decades": 1.3}}}, {"hop": "the vacancy moves", "saddles_on_the_way": 2, "at_the_highest": "a rearrangement on the way", "film's_change": {"furthest_move": "O by 2.11 Å", "move_over_0.5_Å": "4 O, 2 Zn and 1 Sn", "bonds_broken": "2 Sn–O and 6 Zn–O", "bonds_made": "3 Sn–O and 4 Zn–O"}, "saddle": {"its_unstable_mode_moves_most": "O", "moving_O's_metals": "Zn at 1.91 Å (4 O), Zn at 1.99 Å (4 O), Zn at 2.01 Å (5 O)", "atoms_within_3.5_Å_of_the_moving_O_xyz": "O 0.00 0.00 0.00; Zn -1.21 0.04 -1.47; Zn 0.71 1.73 -0.69; Zn -1.01 -1.11 1.34; Sn 1.52 -2.22 -0.69; O -0.04 -2.79 0.35; O 0.21 0.77 -2.71; O 2.58 -1.40 0.72; O 0.11 -0.82 2.92; Sn -0.82 1.96 2.20; O -2.24 0.58 2.08; O -2.72 1.26 -0.94; Zn 3.31 0.17 -0.15; O 1.10 2.36 2.09; O 2.63 1.99 -0.59; O -0.60 3.03 -1.49; Zn 1.96 -1.34 2.54", "imaginary_wavenumber_cm⁻¹": 102}, "end": {"metals_about_the_emptied_site": "SnZn2"}, "end_over_the_start_eV": {"r²SCAN": 0.47, "HSE06": 0.46, "DD-PBE0": 0.47, "HISS": 0.57, "HSE06, relaxed": 0.45}, "barrier_eV": {"r²SCAN": 0.94, "HSE06": 0.93, "DD-PBE0": 0.92, "HISS": 0.94, "HSE06, relaxed": 0.92}, "barrier's_range_across_methods": {"eV": 0.02, "percent_of_their_mean": 2}, "zero-point_change_eV": 0.02, "other_saddles_that_slow_it": [{"over_r²SCAN's_highest_eV": {"r²SCAN": -0.08, "HSE06": -0.05, "DD-PBE0": -0.05, "HISS": -0.04}, "imaginary_wavenumber_cm⁻¹": 140, "zero-point_change_eV": 0.01, "prefactor_THz": {"100 °C": 2.0, "250 °C": 2.2, "400 °C": 2.3}}], "rates": {"100 °C": {"prefactor_THz": 0.87, "log10_of_the_rate_per_second": {"r²SCAN": -0.8, "HSE06": -0.6, "DD-PBE0": -0.5, "HISS": -0.8, "HSE06, relaxed": -0.5}, "range_in_decades": 0.2}, "250 °C": {"prefactor_THz": 1.0, "log10_of_the_rate_per_second": {"r²SCAN": 2.9, "HSE06": 3.0, "DD-PBE0": 3.1, "HISS": 2.9, "HSE06, relaxed": 3.1}, "range_in_decades": 0.2}, "400 °C": {"prefactor_THz": 1.1, "log10_of_the_rate_per_second": {"r²SCAN": 4.9, "HSE06": 5.0, "DD-PBE0": 5.1, "HISS": 4.9, "HSE06, relaxed": 5.1}, "range_in_decades": 0.1}}, "notes": ["Its rates count the other saddle given too, while the barrier and the prefactor beside them are those of r²SCAN's highest alone. A height over it is from single points at both saddles, as the search left them, with spin tested only at a narrow gap. Relaxed HSE06 takes HSE06's."]}, {"hop": "the vacancy moves", "saddles_on_the_way": 4, "film's_change": {"furthest_move": "O by 2.72 Å", "move_over_0.5_Å": "9 O, 8 Zn and 1 Sn", "bonds_broken": "2 Sn–O and 12 Zn–O", "bonds_made": "3 Sn–O and 9 Zn–O"}, "saddle": {"its_unstable_mode_moves_most": "O", "moving_O's_metals": "Sn at 1.91 Å (5 O), Zn at 1.94 Å (5 O)", "atoms_within_3.5_Å_of_the_moving_O_xyz": "O 0.00 0.00 0.00; Sn -0.49 0.65 -1.72; Zn -0.10 1.08 1.61; O 1.47 -0.09 2.07; Zn 2.52 -0.54 0.47; O 0.73 -0.91 -2.58; O -2.38 1.33 -1.33; O -1.85 1.92 1.89; O 0.96 1.89 -2.50; Zn 0.68 -1.63 2.79; O 2.56 -2.19 -0.48; O 1.54 2.50 1.81; O -2.55 -1.36 1.94", "imaginary_wavenumber_cm⁻¹": 95}, "end": {"metals_about_the_emptied_site": "SnZn2"}, "end_over_the_start_eV": {"r²SCAN": 0.8, "HSE06": 0.8, "DD-PBE0": 0.8, "HISS": 0.87, "HSE06, relaxed": 0.8}, "barrier_eV": {"r²SCAN": 1.52, "HSE06": 1.49, "DD-PBE0": 1.49, "HISS": 1.57, "HSE06, relaxed": 1.48}, "barrier's_range_across_methods": {"eV": 0.08, "percent_of_their_mean": 6}, "zero-point_change_eV": 0.0, "rates": {"100 °C": {"prefactor_THz": 9.0, "log10_of_the_rate_per_second": {"r²SCAN": -7.6, "HSE06": -7.1, "DD-PBE0": -7.1, "HISS": -8.2, "HSE06, relaxed": -7.1}, "range_in_decades": 1.1}, "250 °C": {"prefactor_THz": 9.6, "log10_of_the_rate_per_second": {"r²SCAN": -1.7, "HSE06": -1.3, "DD-PBE0": -1.4, "HISS": -2.1, "HSE06, relaxed": -1.3}, "range_in_decades": 0.8}, "400 °C": {"prefactor_THz": 9.8, "log10_of_the_rate_per_second": {"r²SCAN": 1.6, "HSE06": 1.9, "DD-PBE0": 1.8, "HISS": 1.3, "HSE06, relaxed": 1.9}, "range_in_decades": 0.6}}}]}, {"charge": "0", "start": {"vacant_O_site_in_the_perfect_film": {"its_metals_(and_how_many_O_each_has)": "Zn at 1.87 Å (3 O), Zn at 2.03 Å (4 O), Zn at 2.03 Å (4 O), Sn at 2.17 Å (6 O)", "Bader_charge_e": -1.29, "electron's_potential_energy_over_the_mean_at_O_eV": -0.07}, "trapped_electrons": {"of_the_highest_filled_level": "Zn with 2 O has 17% (and gains 0.51 e), Zn with 3 O has 13% (and gains 0.40 e), Zn with 3 O has 11% (and gains 0.31 e)", "closest_of_those_metals": "Zn–Zn at 2.50 Å, against 3.22 in the perfect film"}}, "search": "12 relaxations at neighbouring places, 13 NEBs and 17 saddles", "ionising": "It can give electrons to the conduction band. In r²SCAN the lowest such way found has its top 0.28 eV over the start. That is only an upper bound, and has no rate, since the band lies well over its true edge at this k-point.", "hops": "None with a converged saddle and its electrons trapped all the way was found within about 3.5 eV, which doesn't show that there is none.", "notes": ["The search went on past any minimum in which its electrons stayed on the same two metals, or in the same lone pair of a Sn, Sb or Ge, and counted that as its own site."]}], "note_on_the_runs": "A run of rough relaxations has up to four, with the time of all and the steps of the longest.", "run_times": ["rough r²SCAN relaxations of a search, in our DFT code, 19 runs (153 atoms): 54 to 2,025 s each on 4 vCPUs (AMD EPYC, AMD EPYC 9755, Intel Xeon).", "rough r²SCAN bands, with their saddles and descents, in our DFT code, 116 runs (153 atoms): 155 to 6,649 s each on 4 vCPUs (AMD EPYC, AMD EPYC 9755, Intel Xeon).", "r²SCAN saddle search and single point, in our DFT code, 4 runs (153 atoms): 293 to 604 s each on 8 vCPUs (AMD EPYC, Intel Xeon).", "single points in HSE06, DD-PBE0, HISS, with the search for lower states, in our DFT code, 6 runs (153 atoms): 35 to 55 s each on one H100.", "HSE06 saddle search and single point, in our DFT code, 3 runs (153 atoms): 27 to 36 s each on one H100.", "r²SCAN relaxation and single point, in our DFT code, 3 runs (153 atoms): 143 to 391 s each on 8 vCPUs (AMD EPYC, Intel Xeon).", "HSE06 relaxation and single point, in our DFT code, 3 runs (153 atoms): 21 to 30 s each on one H100.", "the whole cell's rough r²SCAN force constants, by finite differences, in our DFT code, 5 runs (153 atoms): 144 to 177 s each on one H100.", "single points in r²SCAN, HSE06, DD-PBE0, HISS, with the search for lower states, in our DFT code, 2 runs (153 atoms): 42 to 50 s each on one H100."]}